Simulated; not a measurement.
{"series": "Wet etching by ClO⁻, as an oxidant, with 3 further water molecules: Ge–GeH₃, with H or OH on the centre", "what_changes": "the number of OH groups on the centre", "about": "These values are gathered from the members' own records, and the series may have further members that aren't given here. A pair of members is compared in the methods that have both. The methods disagree on it if two put it in opposite orders, each by more than any stated margin, and it's otherwise too close to tell if one is within that margin. Signs are counted likewise. A percentage is null where the mean size is within the margin. Agreement between methods doesn't show that they're right.", "quantities": [{"quantity": "the free-energy barrier at 25 °C, in kJ/mol, as the largest rise from the separate reactants, their complex or an intermediate", "methods_and_checks": ["Each cluster is a free molecule, whose name gives the bond that breaks after a dash, or as atoms 1 and 2 of its SMILES, and one step's rate isn't a film's etch rate. The functionals' values are def2-TZVPD single points by PySCF 2.15.1, in SMD water unless another continuum is named, on B3LYP-D4's structures, which a learned potential proposed, and with B3LYP-D4's vibrations. Any CCSD(T) is Psi4 1.11's DLPNO, with MP2's correction to the basis limit and ωB97M-V's solvation. The separate reactants are the cluster alone, and the etchant with its waters, each at 1 mol/L but for water, which is pure. Every method's barrier is along the path whose top is the lowest found by ωB97M-V, though it may start from a minimum beside that path, and every method's highest free energy is on that same path, which needn't be the lowest by the other methods. These calculations missed their check against measurements. ωB97M-V's barriers are 13 kJ/mol (17%) off on average for molecules in water, and order 49 of 53 clearly different pairs rightly, but its differences are about as far off as the measured ones are large. Against films' etch rates it's 27 kJ/mol (30%) off for Si, Ge and their compounds, and 44 (54%) too low for metals' oxides. It orders only 24 of 35 clear pairs of films rightly, and wrongly makes nitride faster than silica in dilute HF, and Ge slower than Si in H₂O₂.", "The products' complex is the lowest oxidised form that was found, which may lie further steps beyond the last saddle.", "The search sought only the transfer of the oxidant's O, and not of its Cl, which may be much faster."], "members": [{"member": "GeH₃–GeH₃", "note": "Oxidation in one step.", "ωB97M-V": 129.7, "PBE0-D3(BJ)": 115.8, "r²SCAN-D4": 86.8, "LC-ωPBE-D3(BJ)": 161.0, "ωB97M-V in C-PCM": 122.3}, {"member": "GeH₂(OH)–GeH₃", "note": "Oxidation in several steps.", "ωB97M-V": 94.8, "PBE0-D3(BJ)": 79.5, "r²SCAN-D4": 50.9, "LC-ωPBE-D3(BJ)": 123.3, "ωB97M-V in C-PCM": 83.3}, {"member": "GeH(OH)₂–GeH₃", "note": "Oxidation in several steps.", "ωB97M-V": 87.5, "PBE0-D3(BJ)": 72.7, "r²SCAN-D4": 40.9, "LC-ωPBE-D3(BJ)": 117.4, "ωB97M-V in C-PCM": 74.1}, {"member": "Ge(OH)₃–GeH₃", "note": "Oxidation in one step.", "ωB97M-V": 80.3, "PBE0-D3(BJ)": 67.6, "r²SCAN-D4": 36.9, "LC-ωPBE-D3(BJ)": 107.9, "ωB97M-V in C-PCM": 69.1}], "agreement": {"margin": 4.0, "all methods": {"on_each_member's_sign": {"agree": 4, "disagree": 0}, "on_each_pair's_order": {"agree": 5, "disagree": 0, "too_close_to_tell": 1}}, "PBE0-D3(BJ) against ωB97M-V": {"on_each_member's_sign": {"agree": 4, "disagree": 0}, "on_each_pair's_order": {"agree": 6, "disagree": 0}, "mean_difference": -14.2, "mean_absolute_difference_as_percent_of_the_mean_size": 14.5, "mean_absolute_difference_in_changes_between_members_as_percent_of_their_mean_size": 5.6}, "r²SCAN-D4 against ωB97M-V": {"on_each_member's_sign": {"agree": 4, "disagree": 0}, "on_each_pair's_order": {"agree": 5, "disagree": 0, "too_close_to_tell": 1}, "mean_difference": -44.2, "mean_absolute_difference_as_percent_of_the_mean_size": 45.1, "mean_absolute_difference_in_changes_between_members_as_percent_of_their_mean_size": 7.5}, "LC-ωPBE-D3(BJ) against ωB97M-V": {"on_each_member's_sign": {"agree": 4, "disagree": 0}, "on_each_pair's_order": {"agree": 6, "disagree": 0}, "mean_difference": 29.3, "mean_absolute_difference_as_percent_of_the_mean_size": 29.9, "mean_absolute_difference_in_changes_between_members_as_percent_of_their_mean_size": 8.0}, "ωB97M-V in C-PCM against ωB97M-V": {"on_each_member's_sign": {"agree": 4, "disagree": 0}, "on_each_pair's_order": {"agree": 6, "disagree": 0}, "mean_difference": -10.9, "mean_absolute_difference_as_percent_of_the_mean_size": 11.1, "mean_absolute_difference_in_changes_between_members_as_percent_of_their_mean_size": 11.8}}}, {"quantity": "the path's highest free energy above the separate reactants at 25 °C, in kJ/mol", "methods_and_checks": ["Each cluster is a free molecule, whose name gives the bond that breaks after a dash, or as atoms 1 and 2 of its SMILES, and one step's rate isn't a film's etch rate. The functionals' values are def2-TZVPD single points by PySCF 2.15.1, in SMD water unless another continuum is named, on B3LYP-D4's structures, which a learned potential proposed, and with B3LYP-D4's vibrations. Any CCSD(T) is Psi4 1.11's DLPNO, with MP2's correction to the basis limit and ωB97M-V's solvation. The separate reactants are the cluster alone, and the etchant with its waters, each at 1 mol/L but for water, which is pure. Every method's barrier is along the path whose top is the lowest found by ωB97M-V, though it may start from a minimum beside that path, and every method's highest free energy is on that same path, which needn't be the lowest by the other methods. These calculations missed their check against measurements. ωB97M-V's barriers are 13 kJ/mol (17%) off on average for molecules in water, and order 49 of 53 clearly different pairs rightly, but its differences are about as far off as the measured ones are large. Against films' etch rates it's 27 kJ/mol (30%) off for Si, Ge and their compounds, and 44 (54%) too low for metals' oxides. It orders only 24 of 35 clear pairs of films rightly, and wrongly makes nitride faster than silica in dilute HF, and Ge slower than Si in H₂O₂.", "The products' complex is the lowest oxidised form that was found, which may lie further steps beyond the last saddle.", "The search sought only the transfer of the oxidant's O, and not of its Cl, which may be much faster."], "members": [{"member": "GeH₃–GeH₃", "ωB97M-V": 129.7, "PBE0-D3(BJ)": 115.8, "r²SCAN-D4": 86.8, "LC-ωPBE-D3(BJ)": 161.0, "ωB97M-V in C-PCM": 122.3}, {"member": "GeH₂(OH)–GeH₃", "ωB97M-V": 94.8, "PBE0-D3(BJ)": 79.5, "r²SCAN-D4": 50.9, "LC-ωPBE-D3(BJ)": 123.3, "ωB97M-V in C-PCM": 83.3}, {"member": "GeH(OH)₂–GeH₃", "ωB97M-V": 87.5, "PBE0-D3(BJ)": 72.7, "r²SCAN-D4": 40.9, "LC-ωPBE-D3(BJ)": 117.4, "ωB97M-V in C-PCM": 74.1}, {"member": "Ge(OH)₃–GeH₃", "ωB97M-V": 80.3, "PBE0-D3(BJ)": 67.6, "r²SCAN-D4": 36.9, "LC-ωPBE-D3(BJ)": 107.9, "ωB97M-V in C-PCM": 69.1}], "agreement": {"margin": 4.0, "all methods": {"on_each_member's_sign": {"agree": 4, "disagree": 0}, "on_each_pair's_order": {"agree": 5, "disagree": 0, "too_close_to_tell": 1}}, "PBE0-D3(BJ) against ωB97M-V": {"on_each_member's_sign": {"agree": 4, "disagree": 0}, "on_each_pair's_order": {"agree": 6, "disagree": 0}, "mean_difference": -14.2, "mean_absolute_difference_as_percent_of_the_mean_size": 14.5, "mean_absolute_difference_in_changes_between_members_as_percent_of_their_mean_size": 5.6}, "r²SCAN-D4 against ωB97M-V": {"on_each_member's_sign": {"agree": 4, "disagree": 0}, "on_each_pair's_order": {"agree": 5, "disagree": 0, "too_close_to_tell": 1}, "mean_difference": -44.2, "mean_absolute_difference_as_percent_of_the_mean_size": 45.1, "mean_absolute_difference_in_changes_between_members_as_percent_of_their_mean_size": 7.5}, "LC-ωPBE-D3(BJ) against ωB97M-V": {"on_each_member's_sign": {"agree": 4, "disagree": 0}, "on_each_pair's_order": {"agree": 6, "disagree": 0}, "mean_difference": 29.3, "mean_absolute_difference_as_percent_of_the_mean_size": 29.9, "mean_absolute_difference_in_changes_between_members_as_percent_of_their_mean_size": 8.0}, "ωB97M-V in C-PCM against ωB97M-V": {"on_each_member's_sign": {"agree": 4, "disagree": 0}, "on_each_pair's_order": {"agree": 6, "disagree": 0}, "mean_difference": -10.9, "mean_absolute_difference_as_percent_of_the_mean_size": 11.1, "mean_absolute_difference_in_changes_between_members_as_percent_of_their_mean_size": 11.8}}}]}